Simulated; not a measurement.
{"material": "Fm-3m K₂S(110) on R-3m CaCN₂(01-12)", "family": "junctions of semiconductors and insulators", "design": {"substrate": "CaCN2", "film": "K2S", "fit": 1}, "method": "One abrupt interface between two stoichiometric slabs in vacuum, at 0 K, with the film strained to the substrate. Indices are on the axes of each space group's standard setting. Each crystal was relaxed beforehand in r²SCAN+rVV10 in VASP. The learned potential PET-MAD ranked its faces and endings, and with D3 chose the arrangement, and but for magnetic metals and some other magnets set the film's thinning and inner displacements and each slab's far face, which DFT holds as they are. r²SCAN+rVV10 in our DFT code (PAW, 480 eV, dipole correction) relaxed up to 6 Å on each side of the interface, and the same atoms of each slab alone, for up to three pairs of endings. The values are those of the pair with the highest work of separation less the cost of its two cuts, which is the potential's less what the bare slabs gain in DFT. Band edges are those of the unstrained bulk crystals in HSE06, plus any spin–orbit shift from r²SCAN in VASP, lined up by the atoms' potentials in each slab's middle, and followed to the interface along any field there.", "check_against_measurements": {"summary": "The valence offsets were compared with published measurements on 103 pairs, whatever face was measured, and the conduction offsets on 40, many of them derived from measured gaps. They were 0.91 and 0.93 eV off (root mean square). Half of the valence offsets were within 0.38 eV, but 19 missed by over 1 eV, and the worst by 3.9 eV. Sorted afterwards, those with a face that is said to be made neutral by a partly filled plane, or with a warning of a field, did no better than predicting no change, and those with a gap of over 6 eV were about 1.2 eV off. The work and the dipole are unchecked. About a fifth of the library was added after this comparison: most of its magnets, ordered alloys and semimetals, every crystal of over 24 atoms, and those with Pr, Nd or a noble gas.", "properties": {"valence offset": {"bar": "missed, with a mean error in a change of 0.92 eV, against a bar of 0.35 and 1.76 for predicting no change", "least_change_taken_as_resolved": "0.95 eV"}, "conduction offset": {"bar": "missed, with a mean error in a change of 0.70 eV, against a bar of 0.35 and 1.42 for predicting no change", "least_change_taken_as_resolved": "0.95 eV"}}}, "known_limit": "Our DFT code often warns that a k-mesh, which is shifted off Γ, lacks the crystal's symmetry. For 107 bulk crystals with that warning, the HSE06 gaps were within 0.1 eV of VASP's. Its effect on the slabs is untested.", "warnings": ["Nothing tests how far the two crystals would react in time, or whether this interface could be grown. Other faces, endings or oxygen contents can give very different values."], "substrate": {"formula": "CaCN2", "space_group": "R-3m", "lattice_lengths_A": [3.667, 3.667, 14.834], "face": "(01-12)", "cells_in_the_ending": 1, "outer_planes_before_relaxing": "N, CaC at 0.5 Å, N at 1.0 Å, N at 2.9 Å", "on_the_relaxed_bare_face": "each element's outermost atom lies at a depth of 0.0 Å for N, 0.4 Å for C and 0.4 Å for Ca", "hse06_gap_eV": 4.85, "r2scan_rvv10_gap_without_spin_orbit_coupling_eV": 3.92, "spin_orbit_coupling_included": false, "bare_ionisation_energy_eV": 5.4, "bare_electron_affinity_eV": 0.55}, "film": {"formula": "K2S", "space_group": "Fm-3m", "lattice_lengths_A": [7.365, 7.365, 7.365], "face": "(110)", "cells_in_the_ending": 1, "outer_planes_before_relaxing": "K₂S, K₂S at 2.6 Å", "on_the_relaxed_bare_face": "each element's outermost atom lies at a depth of 0.0 Å for K and 0.1 Å for S", "note": "The lattice lengths are the unstrained crystal's, and the bare levels the strained film's.", "hse06_gap_eV": 3.36, "r2scan_rvv10_gap_without_spin_orbit_coupling_eV": 2.68, "spin_orbit_coupling_included": false, "bare_ionisation_energy_eV": 4.63, "bare_electron_affinity_eV": 1.28}, "fit": "1 cell of K₂S(110) on 2 of CaCN₂(01-12), with [1-10] along [01-1-1], in 39.4 Å² and 77 atoms; the film is strained by +3.3% and −0.4% in the plane and −1.2% along its normal", "values": {"valence_offset_eV": 0.15, "conduction_offset_eV": -1.35, "work_of_separation_J_per_m2": 0.68, "shortest_distance_across_A": 2.73, "interface_dipole_eV": -0.62, "alignment": "between types I and II, as the two valence edges are nearly level"}, "standard_errors": {}, "definitions": {"valence_offset_eV": "The film's valence edge less the substrate's.", "conduction_offset_eV": "The film's conduction edge less the substrate's.", "work_of_separation_J_per_m2": "The energy to part the interface into two relaxed slabs, with the film still strained.", "shortest_distance_across_A": "The shortest distance between an atom of the substrate and one of the film.", "interface_dipole_eV": "How far joining raises the film's levels against the substrate's, from where a common vacuum level puts them."}, "search": ["the learned potential PET-MAD, with D3's dispersion, relaxed 32 placings, and has a work of separation of 0.74 J/m² for this one", "CaCN₂ ends, before relaxing and in one cell of its face, in N, CaC at 0.5 Å, N at 1.0 Å, N at 2.9 Å", "K₂S ends, before relaxing and in one cell of its face, in K₂S, K₂S at 2.6 Å"], "other_endings": [], "bonding": "shortest distance across 2.73 Å (K–N, the film's atom first); contacts within 1.17 times their covalent radii and 0.7 Å of both atoms' shortest: K–N 5.1 per nm² at 2.73–2.74 Å, S–Ca 2.5 per nm² at 2.88 Å, K–C 5.1 per nm² at 3.06–3.07 Å", "structure": {"cell_A": [[0.0, 5.379, 0.0], [-7.334, 0.0, 0.0], [0.0, 0.0, 50.4]], "symbols": "N Ca C N N Ca C N N Ca C N N Ca C N N Ca C N N Ca C N N Ca C N N Ca C N N Ca C N N Ca C N N Ca C N N Ca C N N Ca C N N Ca C N K K S K K S K K S K K S K K S K K S K K S", "substrate_atoms": 56, "positions_from_the_learned_potential_A": [[-1.83, 1.68, 7.09], [-3.66, 3.15, 7.54], [-1.83, 0.52, 7.46], [-1.83, 4.72, 7.85], [-3.67, 2.97, 9.94], [-1.83, 4.52, 10.36], [-3.67, 1.83, 10.4], [-7.33, 0.7, 10.86], [-1.83, 4.2, 12.82], [-3.67, 0.38, 13.3], [-1.83, 3.07, 13.3], [-1.83, 1.94, 13.78], [-3.67, 0.07, 15.74], [-1.83, 1.63, 16.22], [-3.67, 4.32, 16.22], [-0.0, 3.19, 16.7], [-1.83, 1.32, 18.65], [-3.67, 2.88, 19.14], [-1.83, 0.19, 19.14], [-1.83, 4.44, 19.62], [-3.67, 2.61, 21.59], [-1.81, 4.15, 22.06], [-3.67, 1.46, 22.02], [-7.33, 0.33, 22.62], [-1.86, 3.92, 24.54], [-3.66, 0.12, 24.79], [-1.88, 2.75, 24.92], [-1.88, 1.6, 25.34], [-5.5, 1.68, 7.09], [-7.33, 3.15, 7.54], [-5.5, 0.52, 7.46], [-5.5, 4.72, 7.85], [-0.0, 2.97, 9.94], [-5.5, 4.52, 10.36], [-7.33, 1.83, 10.4], [-3.67, 0.7, 10.86], [-5.5, 4.2, 12.82], [0.0, 0.38, 13.3], [-5.5, 3.07, 13.3], [-5.5, 1.94, 13.78], [-7.33, 0.07, 15.74], [-5.5, 1.63, 16.22], [0.0, 4.32, 16.22], [-3.67, 3.19, 16.7], [-5.5, 1.32, 18.65], [0.0, 2.88, 19.14], [-5.5, 0.19, 19.14], [-5.5, 4.44, 19.62], [-0.0, 2.57, 21.61], [-5.53, 4.14, 22.07], [-0.0, 1.45, 22.11], [-3.68, 0.31, 22.45], [-5.47, 3.9, 24.58], [-0.01, 0.04, 25.15], [-5.45, 2.74, 24.98], [-5.44, 1.59, 25.41], [-5.82, 2.35, 43.3], [-1.84, 2.35, 43.31], [-0.16, 5.04, 43.16], [-2.04, 5.04, 40.72], [-5.6, 5.04, 40.73], [-3.82, 2.35, 40.84], [-5.68, 2.35, 38.21], [-1.96, 2.35, 38.21], [-0.15, 5.04, 38.21], [-2.01, 5.04, 35.64], [-5.63, 5.04, 35.64], [-3.82, 2.35, 35.64], [-5.68, 2.35, 33.07], [-1.96, 2.35, 33.07], [-0.15, 5.04, 33.07], [-2.04, 5.03, 30.52], [-5.61, 5.03, 30.51], [-3.83, 2.34, 30.52], [-5.79, 2.34, 27.99], [-1.9, 2.33, 27.95], [-0.18, 5.0, 28.06]], "relaxed_positions_A": [[-1.83, 1.68, 7.09], [-3.66, 3.15, 7.54], [-1.83, 0.52, 7.46], [-1.83, 4.72, 7.85], [-3.67, 2.97, 9.94], [-1.83, 4.52, 10.36], [-3.67, 1.83, 10.4], [-7.33, 0.7, 10.86], [-1.83, 4.2, 12.82], [-3.67, 0.38, 13.3], [-1.83, 3.07, 13.3], [-1.83, 1.94, 13.78], [-3.67, 0.07, 15.74], [-1.83, 1.63, 16.22], [-3.67, 4.32, 16.22], [0.0, 3.19, 16.7], [-1.83, 1.32, 18.65], [-3.67, 2.88, 19.14], [-1.83, 0.19, 19.14], [-1.83, 4.44, 19.62], [-3.67, 2.61, 21.58], [-1.81, 4.15, 22.05], [-3.67, 1.46, 22.0], [-7.33, 0.32, 22.59], [-1.88, 3.92, 24.51], [-3.67, 0.13, 24.76], [-1.88, 2.75, 24.88], [-1.88, 1.59, 25.28], [-5.5, 1.68, 7.09], [-7.33, 3.15, 7.54], [-5.5, 0.52, 7.46], [-5.5, 4.72, 7.85], [-0.0, 2.97, 9.94], [-5.5, 4.52, 10.36], [-7.33, 1.83, 10.4], [-3.67, 0.7, 10.86], [-5.5, 4.2, 12.82], [0.0, 0.38, 13.3], [-5.5, 3.07, 13.3], [-5.5, 1.94, 13.78], [-7.33, 0.07, 15.74], [-5.5, 1.63, 16.22], [0.0, 4.32, 16.22], [-3.67, 3.19, 16.7], [-5.5, 1.32, 18.65], [0.0, 2.88, 19.14], [-5.5, 0.19, 19.14], [-5.5, 4.44, 19.62], [-0.0, 2.57, 21.59], [-5.53, 4.14, 22.06], [-0.0, 1.44, 22.09], [-3.68, 0.31, 22.42], [-5.46, 3.91, 24.53], [-0.02, 0.03, 25.14], [-5.46, 2.74, 24.92], [-5.46, 1.59, 25.34], [-5.81, 2.33, 43.29], [-1.83, 2.34, 43.29], [-0.15, 5.02, 43.14], [-2.03, 5.02, 40.7], [-5.6, 5.02, 40.71], [-3.82, 2.33, 40.82], [-5.67, 2.33, 38.19], [-1.96, 2.33, 38.19], [-0.15, 5.02, 38.19], [-2.0, 5.02, 35.62], [-5.62, 5.02, 35.62], [-3.81, 2.33, 35.62], [-5.67, 2.33, 33.05], [-1.96, 2.33, 33.05], [-0.15, 5.02, 33.05], [-2.02, 5.02, 30.49], [-5.6, 5.02, 30.49], [-3.81, 2.33, 30.47], [-5.77, 2.33, 27.95], [-1.88, 2.33, 27.91], [-0.15, 5.0, 27.99]], "largest_force_eV_per_A": 0.069}, "run_times": ["structure search with the learned potential PET-MAD and D3 (77 atoms): 280 s on 16 vCPUs (AMD EPYC).", "r²SCAN+rVV10 potentials and edges of a bulk crystal in our DFT code, 2 runs (3 to 4 atoms): 5 to 11 s each on 16 vCPUs (AMD EPYC).", "HSE06 band edges of a bulk crystal in our DFT code, 2 runs (3 to 4 atoms): 8 s each on 16 vCPUs (AMD EPYC, Intel Xeon).", "r²SCAN+rVV10 relaxation of a slab in our DFT code, 3 runs (21 to 77 atoms): 14 to 74 s each on 16 vCPUs (AMD EPYC, Intel Xeon).", "r²SCAN+rVV10 single point of a slab in our DFT code, 3 runs (21 to 77 atoms): 24 to 75 s each on 16 vCPUs (Intel Xeon)."]}